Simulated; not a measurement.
{"property": "nucleation of a metal on a surface: a small cluster, flat against heaped", "metal": "Ti", "atoms": 4, "substrate": "bare Si(100), with buckled dimers (p(2×2))", "series": ["Ti clusters on bare Si(100), with buckled dimers (p(2×2)), by the number of atoms", "Clusters of 4 atoms on bare Si(100), with buckled dimers (p(2×2)), by the metal", "Clusters of 4 Ti atoms, by the substrate"], "slab": "The slab was cut from the bulk crystal, with 7 atomic layers and an H-capped back. The lowest 2 layers and their H are held. Its cell has 72 atoms. The p(2×2) buckling stands in for the real face's closely related c(4×2).", "method": "Plane-wave PAW DFT, with a dipole correction, a 2×2 k-mesh shifted off Γ and 0.03 eV of Gaussian smearing, from which the energies are extrapolated to none. r²SCAN+rVV10 (cutoff 510 eV) chose the structures. PBEsol (510 eV) and rev-vdW-DF2 (510 eV) relaxed those again wherever they give a value, with no wider search. All are on r²SCAN+rVV10's lattice. HSE06+D3(BJ) (510 eV) gives single points on r²SCAN+rVV10's structures. In the DFT code each final energy had a search for lower electronic states with collinear spins, which doesn't try every magnetic order. There is no spin–orbit, zero-point or thermal term, and no vibrations were calculated. The free atom is in each method's lowest state, which needn't be the real atom's.", "search": "The learned potentials PET-MAD-S v1.6.0 and PET-OMat-S v1.0.0 (with D3) and a third one relaxed 490 random, grown and altered starts, and any that split or came within 4.3 Å of its periodic image was dropped. r²SCAN+rVV10 at 450 eV on a 1×1 k-mesh shifted off Γ began to relax 20 of their low structures, and went on with 7, of which 5 had the full settings. A potential also chose some of the relaxations' steps, but every structure here ends on DFT's own forces (at most 0.06 eV/Å, or 0.08 in the other relaxed methods).", "definitions": "A cluster is heaped if an atom sits on top of others, or stands over 1.2 Å above one and clearly further from the slab, so an upright one counts. Any other is called flat, and can be tilted, puckered or even three-dimensional. Either may be a saddle. One under which a bond of the slab has parted counts apart, as reacted. Reactions, alloying and defects weren't searched for. But for their difference, the energies are of the lower of flat and heaped, and a positive binding is a gain.", "known_errors": "This method missed our own marks against measurements. In r²SCAN+rVV10, dimers' binding on metals had a median error of 47% (0.09 eV; always guessing the measured median gives 34%), too strong in 6 of 14, with the right sign in 10 of 11 changes over 0.1 eV. Lone atoms' binding, nearly all on metals, had a median error of 26% (0.53 eV; always guessing the measured median gives 15%), too strong in 21 of 26, with the right sign in 48 of 62 changes over 0.1 eV. Whether the flat cluster of six is the lower gave the observed wetting in 50 of 59 pairs, and wrongly said 'wets' in 9 and 'does not wet' in 0, while guessing that metals alone are wetted gets 50. No nitride, silica or passivated face was among these. A search of twice the effort from another seed, on 25 random pairs of this sort, ended over 0.1 eV lower for 8 of 129 structures and as much higher for 1 (by at most 1.2 eV, or 11% of that one's binding against free atoms). It found 6 forms that the first hadn't, and missed 3. With a denser mesh (and a metal one layer thicker) or a wider sheet, the binding per atom of 12 clusters of four against free atoms moved by at most 0.09 eV (2%). Heaped less flat moved by at most 0.11 eV (10% of its mean size), but for one case whose new search missed the lowest heap, by 2.0 eV.", "doubts": ["Some of these results are doubtful; see the notes after them."], "note": "Its flat form's atoms differ in height by 1.9 Å, so that form isn't a level layer.", "energies_eV": {"binding per atom, against lone adatoms": {"r²SCAN+rVV10": -0.12, "rev-vdW-DF2": -0.02, "HSE06+D3(BJ)": 0.19}, "binding of the last atom, against a lone adatom": {"r²SCAN+rVV10": 0.42, "rev-vdW-DF2": 0.5}, "energy per atom over the bulk metal": {"r²SCAN+rVV10": -0.09, "rev-vdW-DF2": -0.01}, "binding per atom, against free atoms": {"r²SCAN+rVV10": 4.96, "rev-vdW-DF2": 5.39, "HSE06+D3(BJ)": 4.72}, "binding against two clusters, of 2 and 2 atoms": {"r²SCAN+rVV10": 1.14, "rev-vdW-DF2": 1.91, "HSE06+D3(BJ)": 1.25}}, "agreement_on_the_sign": {"binding per atom, against lone adatoms": "the methods disagree"}, "changes_of_form": ["In PBEsol the flat cluster reacted with the surface."], "structures_in_r²SCAN+rVV10": {"surface_cell_ang": [[10.87, 0.0], [0.0, 10.87]], "flat": {"shape": "three-dimensional", "raised_atoms": 0, "distances_between_neighbours_ang": [2.69, 2.69, 3.11, 3.45], "each_atom's_nearest_in_the_slab_ang": ["Si 2.56, Si 2.56, Si 2.62", "Si 2.56, Si 2.59, Si 2.61, Si 2.65, Si 2.65, Si 2.69", "Si 2.56, Si 2.59, Si 2.61, Si 2.65, Si 2.65, Si 2.69", "Si 2.42, Si 2.42, Si 2.54, Si 2.54, Si 2.71"], "heights_over_the_clean_slab's_highest_atom_but_H_ang": [0.66, -1.25, -1.25, 0.62], "largest_move_of_a_slab_atom_but_H_ang": 0.89, "atoms'_Hirshfeld_moments_muB": [-0.4, 0.5, 0.5, 0.8], "moment_of_the_cell_muB": 2.0, "highest_filled_and_lowest_empty_level_on_the_mesh_from_the_vacuum_eV": [-4.33, -4.13], "binding_within_the_cluster_lifted_off_and_frozen_eV": 4.13, "binding_of_that_frozen_cluster_to_the_slab_eV": 15.73, "distance_to_its_periodic_image_ang": 7.3, "atoms_from_its_middle_ang": ["Ti -0.27 0.27 0.97", "Ti -2.05 -0.39 -0.95", "Ti 0.39 2.05 -0.94", "Ti 1.93 -1.93 0.92"], "nearest_slab_atoms_ang": ["Si 1.39 -4.18 0.21", "Si 4.18 -1.39 0.21", "Si 2.15 0.49 0.18", "Si -0.49 -2.15 0.18", "Si -0.91 0.91 -2.83", "Si -3.77 1.19 0.17", "Si -1.19 3.77 0.17", "Si 0.57 -0.57 -1.37", "Si 2.00 3.58 -2.37", "Si -3.58 -2.00 -2.37", "Si -2.26 2.26 -1.36", "Si 3.14 -3.14 -1.18", "Si -4.97 -0.44 -1.14", "Si 0.44 4.97 -1.14", "Si -2.28 -0.63 -3.92", "Si 0.63 2.28 -3.92", "Si -2.13 -3.45 -1.04", "Si 3.45 2.13 -1.04"]}, "heaped": {"shape": "planar", "raised_atoms": 1, "distances_between_neighbours_ang": [2.66, 2.68, 2.73, 3.33, 3.48], "each_atom's_nearest_in_the_slab_ang": ["Si 2.55, Si 2.57, Si 2.68", "Si 2.58, Si 2.63, Si 2.65, Si 2.67, Si 2.71, Si 2.76", "Si 2.59, Si 2.59, Si 2.60, Si 2.64, Si 2.72, Si 2.86", "Si 2.52, Si 2.54, Si 2.80"], "heights_over_the_clean_slab's_highest_atom_but_H_ang": [0.65, -1.11, -1.31, 0.65], "largest_move_of_a_slab_atom_but_H_ang": 0.84, "bader_charge_e": 3.98, "atoms'_Hirshfeld_moments_muB": [-0.2, -0.3, 0.1, 1.3], "moment_of_the_cell_muB": 2.0, "highest_filled_and_lowest_empty_level_on_the_mesh_from_the_vacuum_eV": [-4.42, -4.12], "binding_within_the_cluster_lifted_off_and_frozen_eV": 5.01, "binding_of_that_frozen_cluster_to_the_slab_eV": 13.59, "distance_to_its_periodic_image_ang": 7.5, "atoms_from_its_middle_ang": ["Ti -0.28 -0.81 0.93", "Ti -2.14 -1.58 -0.83", "Ti 0.31 0.88 -1.03", "Ti 2.11 1.51 0.93"], "nearest_slab_atoms_ang": ["Si 2.17 -0.90 0.22", "Si 3.15 0.92 -1.31", "Si 0.42 -1.73 -1.37", "Si -1.08 -0.36 -2.83", "Si -1.26 2.60 0.11", "Si 1.75 2.44 -2.54", "Si -2.39 1.02 -1.29", "Si -4.03 0.00 0.20", "Si -0.44 -3.40 0.23", "Si -3.73 -3.22 -2.38", "Si 4.82 1.75 0.28", "Si 0.33 3.85 -1.17", "Si 0.39 1.06 -3.99", "Si -5.11 -1.65 -1.18", "Si -2.23 -4.60 -1.03", "Si -2.46 -1.86 -3.94"]}}, "states_in_HSE06+D3(BJ)": {"flat": {"moment_of_the_cell_muB": 2.0, "highest_filled_and_lowest_empty_level_on_the_mesh_from_the_vacuum_eV": [-4.62, -3.94]}, "heaped": {"moment_of_the_cell_muB": 2.0, "highest_filled_and_lowest_empty_level_on_the_mesh_from_the_vacuum_eV": [-4.42, -3.84]}, "clean slab": {"band_edges_from_the_vacuum_on_a_2x2_mesh_through_Gamma_eV": [-5.52, -4.79]}}, "lone_adatom": {"binding_against_the_free_atom_eV": {"r²SCAN+rVV10": 5.09, "PBEsol": 5.98, "rev-vdW-DF2": 5.41, "HSE06+D3(BJ)": 4.53}, "in_r²SCAN+rVV10": {"each_atom's_nearest_in_the_slab_ang": ["Si 2.40, Si 2.40, Si 2.42, Si 2.42, Si 2.65, Si 2.65"], "heights_over_the_clean_slab's_highest_atom_but_H_ang": [0.37], "largest_move_of_a_slab_atom_but_H_ang": 0.65, "bader_charge_e": 1.27, "atoms'_Hirshfeld_moments_muB": [0.0], "moment_of_the_cell_muB": 0.0, "highest_filled_and_lowest_empty_level_on_the_mesh_from_the_vacuum_eV": [-5.08, -4.49]}}, "free_atom's_unpaired_electrons": {"r²SCAN+rVV10": 4.0, "PBEsol": 4.0, "rev-vdW-DF2": 3.5, "HSE06+D3(BJ)": 2.0}, "bulk_metal_cohesive_energy_eV": {"r²SCAN+rVV10": 4.88, "PBEsol": 5.82, "rev-vdW-DF2": 5.38}, "clean_slab_in_r²SCAN+rVV10": {"band_edges_from_the_vacuum_on_a_2x2_mesh_through_Gamma_eV": [-5.36, -4.98]}, "other_runs": "Those of the lone adatom, the clean slab and the other references are in this pair's record of two atoms, and each smaller cluster's in its own.", "notes_on_the_results": {"doubts": ["Under the flat cluster of 3, a slab atom over 4.5 Å away moved by 0.9 Å, so its energy may include a change of the surface itself.", "An atom of the flat cluster of 3 lies 1.2 Å below the slab's highest atom but H, and so in the surface or a hollow of it.", "Under the heaped cluster of 3, a slab atom over 4.5 Å away moved by 0.5 Å, so its energy may include a change of the surface itself.", "An atom of the heaped cluster of 3 lies 1.2 Å below the slab's highest atom but H, and so in the surface or a hollow of it.", "Under the flat cluster, a slab atom over 4.5 Å away moved by 0.9 Å, so its energy may include a change of the surface itself.", "An atom of the flat cluster lies 1.2 Å below the slab's highest atom but H, and so in the surface or a hollow of it.", "Under the heaped cluster, a slab atom over 4.5 Å away moved by 0.4 Å, so its energy may include a change of the surface itself.", "An atom of the heaped cluster lies 1.3 Å below the slab's highest atom but H, and so in the surface or a hollow of it.", "The lone adatom is only metastable. A separate search found one that stretches or opens a bond of the surface, and is more strongly bound by 0.25 eV in PBEsol (4% of its binding) and 0.10 eV in rev-vdW-DF2 (2% of its binding).", "With 4 Ti, a heaped structure that was about 1.2 eV lower on the rough settings didn't keep that form as it was relaxed further. So the heaped one that is left lies high, and the energies that would rest on it are left out.", "With 2 and 3 Ti a reacted structure lies lower in r²SCAN+rVV10, so the intact ones that the energies use are only metastable.", "The program questioned the state or energy of the lone adatom in HSE06+D3(BJ) (dispersion_reference_change), the flat cluster in HSE06+D3(BJ) (dispersion_reference_change), the heaped cluster in HSE06+D3(BJ) (dispersion_reference_change) and the clean slab in HSE06+D3(BJ) (dispersion_reference_change)."]}, "run_times": ["relaxations with a learned potential, and not DFT, 5 runs (76 atoms): 1 to 24 s each on one shared H100.", "search for a cluster's structures on the learned potential PET-MAD-S v1.6.0 (76 atoms): 669 s on 8 vCPUs (Intel Xeon).", "search for a cluster's structures on the learned potential PET-OMat-S v1.0.0 (76 atoms): 307 s on 8 vCPUs (Intel Xeon).", "r²SCAN+rVV10 points of a first look at a cluster, in the DFT code, 9 runs (76 atoms): 73 to 330 s each on 8 vCPUs (AMD EPYC, AMD EPYC 9755, Intel Xeon).", "r²SCAN+rVV10 points of a first look at a cluster (first steps chosen on PET-OMat-S v1.0.0, corrected to them), in the DFT code, 4 runs (76 atoms): 113 to 222 s each on 8 vCPUs (AMD EPYC 9755).", "r²SCAN+rVV10 points of a first look at a cluster (first steps chosen on PET-MAD-S v1.6.0, corrected to them), in the DFT code, 7 runs (76 atoms): 100 to 319 s each on 8 vCPUs (AMD EPYC, AMD EPYC 9755, Intel Xeon).", "r²SCAN+rVV10 points that relax a cluster (first steps chosen on PET-OMat-S v1.0.0, corrected to them), in the DFT code, 3 runs (76 atoms): 54 to 357 s each on 8 vCPUs (AMD EPYC, AMD EPYC 9755, Intel Xeon).", "r²SCAN+rVV10 points that relax a cluster, in the DFT code, 4 runs (76 atoms): 94 to 341 s each on 8 vCPUs (AMD EPYC, AMD EPYC 9755).", "r²SCAN+rVV10 points that relax a cluster, with the search for lower states (first steps chosen on PET-OMat-S v1.0.0, corrected to them), in the DFT code (76 atoms): 398 s on 16 vCPUs (AMD EPYC 9R45).", "r²SCAN+rVV10 points that relax a cluster, with the search for lower states, in the DFT code, 4 runs (76 atoms): 549 to 866 s each on 16 vCPUs (AMD EPYC, Intel Xeon, Intel Xeon 6975P-C).", "PBEsol points that relax a cluster, with the search for lower states (first steps chosen on PET-OMat-S v1.0.0, corrected to them), in the DFT code (76 atoms): 175 s on 16 vCPUs (AMD EPYC).", "rev-vdW-DF2 points that relax a cluster, with the search for lower states (first steps chosen on PET-OMat-S v1.0.0, corrected to them), in the DFT code (76 atoms): 705 s on 16 vCPUs (Intel Xeon).", "HSE06+D3(BJ) single point of a cluster on its slab, with the search for lower states, in the DFT code, 2 runs (76 atoms): 2,841 to 4,279 s each on 32 vCPUs (AMD EPYC 9755, Intel Xeon).", "r²SCAN+rVV10 single points of a cluster lifted off its slab, with the search for lower states, in the DFT code, 2 runs (4 atoms): 1,122 to 1,708 s each on 8 vCPUs (AMD EPYC 9755).", "PBEsol points that relax a cluster, with the search for lower states, in the DFT code (76 atoms): 416 s on 16 vCPUs (AMD EPYC).", "rev-vdW-DF2 points that relax a cluster, with the search for lower states, in the DFT code (76 atoms): 285 s on 16 vCPUs (AMD EPYC)."]}